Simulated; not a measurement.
{"formula": "Ca3SeO6", "space_group": "P2_1/c", "property": "elastic stiffness", "method": {"name": "r²SCAN, from the stresses under strains of about 1% with the atoms relaxed, at 0 K", "program": "dft", "known_error": "In our tests of r²SCAN on semiconductors and insulators without moments, the bulk modulus was typically 6% from the measured one (167 crystals), and the shear modulus 4%, mostly too high (57)."}, "notes": ["The constants are the independent ones, in Voigt's notation, with x along a and y in the plane of a and b.", "The first three moduli are a polycrystal's, as Hill's means of Reuss's and Voigt's bounds, and they give the sound speeds and the Debye temperature. The hydrostatic bulk modulus is a single crystal's, in the limit of zero pressure. The minimum conductivity is Cahill's estimate of what vibrations alone would carry in the same solid fully disordered, at high temperature, and isn't the crystal's.", "An elastically stable crystal can still have unstable vibrations.", "The remaining notes are on the crystal's structure and ground state.", "The gap in r²SCAN is typically 20 to 30% too narrow, by our tests."], "structure": {"cell": {"a": 5.455, "b": 5.657, "c": 9.547, "beta": 125.02}, "sites": [["Ca", "2a", 0, 0, 0], ["Ca", "4e", 0.2328, 0.0532, 0.7474], ["Se", "2d", 0.5, 0, 0.5], ["O", "4e", 0.1885, 0.1764, 0.4562], ["O", "4e", 0.2712, 0.736, 0.4404], ["O", "4e", 0.3786, 0.0405, 0.2814]], "relaxed_in": "r²SCAN", "starting_structure": "a guess, made by putting other elements into another crystal's structure, and relaxing or resizing it with learned potentials"}, "values": {"bulk_modulus_GPa": 134, "shear_modulus_GPa": 72.0, "young_modulus_GPa": 183, "poisson_ratio": 0.27, "elastically_stable": true, "elastic_constants_GPa": {"C11": 223, "C12": 109, "C13": 75.1, "C22": 227, "C23": 68.8, "C33": 249, "C44": 76.5, "C55": 64.8, "C66": 83.5, "C15": -0.6, "C25": -20.2, "C35": 24.7, "C46": -10.8}, "density_g_per_cm3": 4.06, "hydrostatic_bulk_modulus_GPa": 134, "bulk_modulus_bounds_GPa": [134, 134], "shear_modulus_bounds_GPa": [69.4, 74.7], "universal_anisotropy_index": 0.39, "bulk_over_shear_modulus": 1.86, "young_moduli_along_x_y_z_GPa": [163, 160, 205], "linear_compressibilities_along_x_y_z_per_TPa": [2.41, 2.42, 2.64], "longitudinal_sound_speed_km_per_s": 7.52, "transverse_sound_speed_km_per_s": 4.21, "mean_sound_speed_km_per_s": 4.69, "debye_temperature_K": 608, "minimum_lattice_thermal_conductivity_W_per_m_K": 1.7}, "ground_state": {"method": "r²SCAN", "program": "dft", "energy_above_hull_meV_per_atom": 9, "magnetic_order": "none"}, "run_times": {"this_property": ["r²SCAN relaxation in a fixed cell for the elastic constants, 9 runs (20 atoms, 72 k-points): from 9 s (1 step) to 19 s (4 steps) on 16 vCPUs (AMD EPYC), summing to 2.2 min."]}}